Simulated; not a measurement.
{"formula": "Y8PtIn3", "space_group": "P6_3mc", "property": "a calculation that gave no result", "of": {"calculation": "small strains"}, "method": {"name": "small strains, for the crystal as relaxed in r²SCAN", "program": "The DFT code for the ground state"}, "caution": "The crystal's structure or ground state is in some doubt; see the notes after the results.", "structure": {"cell": {"a": 10.49, "c": 7.052}, "sites": [["Y", "2a", 0, 0, 0], ["Y", "2b", "1/3", "2/3", 0.1052], ["Y", "6c", 0.1741, 0.8259, 0.7722], ["Y", "6c", 0.4677, 0.5323, 0.4816], ["Pt", "2b", "1/3", "2/3", 0.7107], ["In", "6c", 0.1641, 0.8359, 0.2367]], "relaxed_in": "r²SCAN", "starting_structure": "a guess, made by putting other elements into another crystal's structure, and relaxing or resizing it with learned potentials"}, "ground_state": {"method": "r²SCAN", "program": "dft", "energy_above_hull_meV_per_atom": 0, "magnetic_order": "antiferromagnetic", "kind_of_order_is_decided_in_this_method": false}, "notes_on_the_results": {"notes": ["A strained cell's calculation didn't finish.", "The remaining notes are on the crystal's structure and ground state.", "The magnetic order is undecided, since the lowest states are too close to rank with confidence. DFT often gives a metal weak moments that the real one lacks, so this one's may not be real."]}, "run_times": {"this_calculation": ["r²SCAN relaxation in a fixed cell for the elastic constants (48 atoms, 105 k-points, spin-polarised, 5 steps): 3.6 h on 16 vCPUs (Intel Xeon).", "r²SCAN relaxation in a fixed cell for the elastic constants, unfinished (48 atoms, 105 k-points, spin-polarised): 7.4 h on 16 vCPUs (Intel Xeon).", "Together these used 175 vCPU-hours."]}}